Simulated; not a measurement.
{"series": "Wet etching by HF₂⁻, with 6 further water molecules: Si(OSiH₃)–OSiH₃, with OH or F on the centre", "what_changes": "the number of F groups on the centre", "about": "These values are gathered from the members' own records, and the series may have further members that aren't given here. A pair of members is compared in the methods that have both. The methods disagree on it if two put it in opposite orders, each by more than any stated margin, and it's otherwise too close to tell if one is within that margin. Signs are counted likewise. A percentage is null where the mean size is within the margin. Agreement between methods doesn't show that they're right.", "quantities": [{"quantity": "the free-energy barrier at 25 °C, in kJ/mol, as the largest rise from the separate reactants, their complex or an intermediate", "methods_and_checks": ["Each cluster is a free molecule, whose name gives the bond that breaks after a dash, or as atoms 1 and 2 of its SMILES, and one step's rate isn't a film's etch rate. The functionals' values are def2-TZVPD single points by PySCF 2.15.1, in SMD water unless another continuum is named, on B3LYP-D4's structures, which a learned potential proposed, and with B3LYP-D4's vibrations. Any CCSD(T) is Psi4 1.11's DLPNO, with MP2's correction to the basis limit and ωB97M-V's solvation. The separate reactants are the cluster alone, and the etchant with its waters, each at 1 mol/L but for water, which is pure. Every method's barrier is along the path whose top is the lowest found by ωB97M-V, though it may start from a minimum beside that path, and every method's highest free energy is on that same path, which needn't be the lowest by the other methods. These calculations missed their check against measurements. ωB97M-V's barriers are 13 kJ/mol (17%) off on average for molecules in water, and order 49 of 53 clearly different pairs rightly, but its differences are about as far off as the measured ones are large. Against films' etch rates it's 27 kJ/mol (30%) off for Si, Ge and their compounds, and 44 (54%) too low for metals' oxides. It orders only 24 of 35 clear pairs of films rightly, and wrongly makes nitride faster than silica in dilute HF, and Ge slower than Si in H₂O₂."], "members": [{"member": "Si(OSiH₃)(OH)₂–OSiH₃", "note": "Associative.", "ωB97M-V": 43.6, "PBE0-D3(BJ)": 45.9, "r²SCAN-D4": 35.1, "LC-ωPBE-D3(BJ)": 46.9, "ωB97M-V in C-PCM": 51.7}, {"member": "Si(OSiH₃)F₂–OSiH₃", "note": "Associative.", "ωB97M-V": 30.8, "PBE0-D3(BJ)": 41.9, "r²SCAN-D4": 29.4, "LC-ωPBE-D3(BJ)": 37.2, "ωB97M-V in C-PCM": 39.6}], "agreement": {"margin": 4.0, "all methods": {"on_each_member's_sign": {"agree": 2, "disagree": 0}, "on_each_pair's_order": {"agree": 0, "disagree": 0, "too_close_to_tell": 1}}, "PBE0-D3(BJ) against ωB97M-V": {"on_each_member's_sign": {"agree": 2, "disagree": 0}, "on_each_pair's_order": {"agree": 0, "disagree": 0, "too_close_to_tell": 1}, "mean_difference": 6.7, "mean_absolute_difference_as_percent_of_the_mean_size": 18.0, "mean_absolute_difference_in_changes_between_members_as_percent_of_their_mean_size": 68.8}, "r²SCAN-D4 against ωB97M-V": {"on_each_member's_sign": {"agree": 2, "disagree": 0}, "on_each_pair's_order": {"agree": 1, "disagree": 0}, "mean_difference": -4.95, "mean_absolute_difference_as_percent_of_the_mean_size": 13.3, "mean_absolute_difference_in_changes_between_members_as_percent_of_their_mean_size": 55.5}, "LC-ωPBE-D3(BJ) against ωB97M-V": {"on_each_member's_sign": {"agree": 2, "disagree": 0}, "on_each_pair's_order": {"agree": 1, "disagree": 0}, "mean_difference": 4.85, "mean_absolute_difference_as_percent_of_the_mean_size": 13.0, "mean_absolute_difference_in_changes_between_members_as_percent_of_their_mean_size": 24.2}, "ωB97M-V in C-PCM against ωB97M-V": {"on_each_member's_sign": {"agree": 2, "disagree": 0}, "on_each_pair's_order": {"agree": 1, "disagree": 0}, "mean_difference": 8.45, "mean_absolute_difference_as_percent_of_the_mean_size": 22.7, "mean_absolute_difference_in_changes_between_members_as_percent_of_their_mean_size": 5.5}}}, {"quantity": "the path's highest free energy above the separate reactants at 25 °C, in kJ/mol", "methods_and_checks": ["Each cluster is a free molecule, whose name gives the bond that breaks after a dash, or as atoms 1 and 2 of its SMILES, and one step's rate isn't a film's etch rate. The functionals' values are def2-TZVPD single points by PySCF 2.15.1, in SMD water unless another continuum is named, on B3LYP-D4's structures, which a learned potential proposed, and with B3LYP-D4's vibrations. Any CCSD(T) is Psi4 1.11's DLPNO, with MP2's correction to the basis limit and ωB97M-V's solvation. The separate reactants are the cluster alone, and the etchant with its waters, each at 1 mol/L but for water, which is pure. Every method's barrier is along the path whose top is the lowest found by ωB97M-V, though it may start from a minimum beside that path, and every method's highest free energy is on that same path, which needn't be the lowest by the other methods. These calculations missed their check against measurements. ωB97M-V's barriers are 13 kJ/mol (17%) off on average for molecules in water, and order 49 of 53 clearly different pairs rightly, but its differences are about as far off as the measured ones are large. Against films' etch rates it's 27 kJ/mol (30%) off for Si, Ge and their compounds, and 44 (54%) too low for metals' oxides. It orders only 24 of 35 clear pairs of films rightly, and wrongly makes nitride faster than silica in dilute HF, and Ge slower than Si in H₂O₂."], "members": [{"member": "Si(OSiH₃)(OH)₂–OSiH₃", "ωB97M-V": 43.6, "PBE0-D3(BJ)": 45.9, "r²SCAN-D4": 35.1, "LC-ωPBE-D3(BJ)": 46.9, "ωB97M-V in C-PCM": 51.7}, {"member": "Si(OSiH₃)F₂–OSiH₃", "ωB97M-V": 30.8, "PBE0-D3(BJ)": 41.9, "r²SCAN-D4": 29.4, "LC-ωPBE-D3(BJ)": 37.2, "ωB97M-V in C-PCM": 39.6}], "agreement": {"margin": 4.0, "all methods": {"on_each_member's_sign": {"agree": 2, "disagree": 0}, "on_each_pair's_order": {"agree": 0, "disagree": 0, "too_close_to_tell": 1}}, "PBE0-D3(BJ) against ωB97M-V": {"on_each_member's_sign": {"agree": 2, "disagree": 0}, "on_each_pair's_order": {"agree": 0, "disagree": 0, "too_close_to_tell": 1}, "mean_difference": 6.7, "mean_absolute_difference_as_percent_of_the_mean_size": 18.0, "mean_absolute_difference_in_changes_between_members_as_percent_of_their_mean_size": 68.8}, "r²SCAN-D4 against ωB97M-V": {"on_each_member's_sign": {"agree": 2, "disagree": 0}, "on_each_pair's_order": {"agree": 1, "disagree": 0}, "mean_difference": -4.95, "mean_absolute_difference_as_percent_of_the_mean_size": 13.3, "mean_absolute_difference_in_changes_between_members_as_percent_of_their_mean_size": 55.5}, "LC-ωPBE-D3(BJ) against ωB97M-V": {"on_each_member's_sign": {"agree": 2, "disagree": 0}, "on_each_pair's_order": {"agree": 1, "disagree": 0}, "mean_difference": 4.85, "mean_absolute_difference_as_percent_of_the_mean_size": 13.0, "mean_absolute_difference_in_changes_between_members_as_percent_of_their_mean_size": 24.2}, "ωB97M-V in C-PCM against ωB97M-V": {"on_each_member's_sign": {"agree": 2, "disagree": 0}, "on_each_pair's_order": {"agree": 1, "disagree": 0}, "mean_difference": 8.45, "mean_absolute_difference_as_percent_of_the_mean_size": 22.7, "mean_absolute_difference_in_changes_between_members_as_percent_of_their_mean_size": 5.5}}}]}